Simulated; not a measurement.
{"property": "segregation of a dopant, solute or vacancy to a planar fault", "host": "RhAl", "host_structure": "B2", "fault": "antiphase boundary on (1 1 0), with a shift of 1/2[1 -1 1]", "guest": "Ni on a site of Rh", "series": ["Guests on sites of Rh at the antiphase boundary on (1 1 0), with a shift of 1/2[1 -1 1] in B2 RhAl"], "definition": "A segregation energy is that of the cell with the guest at a site, less that with it at the reference, 11.6 Å from the fault's middle. A negative one means that the fault binds the guest. As the clean fault relaxed, its two sides moved 0.8 Å sideways from the ideal structure's.", "method": "r²SCAN, with plane waves and PAW, in a fixed periodic cell of 132 sites, in which the faults lie 23 Å apart and the guest 8.4 Å from its images. The learned potential PET-MAD, which knows no charge, relaxed 15 starts, with the guest or its neighbours pushed off each site. r²SCAN relaxed every atom, from each ideal site, keeping each start's symmetry. The plane waves faded out smoothly about a cutoff of 480 eV, with Gaussian smearing of 0.2 eV, and energies are taken to zero width. It was relaxed on 3×3×1 k-points, and its energy is on 9×8×2. The DFT code's search for lower electronic states ran on each final structure, on the coarser mesh, and included magnetic ones. PBEsol and RPBE repeated the main sites as single points on r²SCAN's structures, at 360 and 360 eV. The structures were scaled by 0.998 for PBEsol and 1.014 for RPBE, which brings the pure host to that functional's own volume. There is no spin–orbit coupling, and no vibration or temperature. Neighbours are listed out to 3.15 Å, or to 1.22 times the nearest one's distance if that is more.", "known_errors": "These segregation energies haven't been checked against measurements. Wider or longer cells, or denser k-meshes, moved the energies of ten substitutional solutes in nonmagnetic elemental metals by 0.005 eV (5%) on average, and at most by 0.02. Larger cells weren't tried in compounds. A search with three times the starts and no symmetry changed one of 13 cases drawn at random, none of them an interstitial, by over 0.01 eV. That was Ni in TiN, by 0.06, which can leave its site in several directions. A metal's expansion is an estimate, corrected by the finer mesh's stress and a guessed stiffness, and can differ by 0.05 Å from its relaxed structure's.", "segregation_energy_on_the_site_nearest_the_fault's_middle_eV": {"r2SCAN": -0.454, "PBEsol": -0.429, "RPBE": -0.399}, "agreement": "The methods agree on the sign. They span 0.055, or 13% of their mean size.", "sites": [{"height_ang": 1.15, "segregation_energy_eV": {"r2SCAN": -0.454, "PBEsol": -0.429, "RPBE": -0.399}, "r2SCAN": {"without_the_guest": {"neighbours_ang": "2 Al at 2.518, 1 Al at 2.560, 2 Al at 2.568, 2 Al at 2.594, 1 Rh at 2.924, 2 Rh at 2.979, 2 Rh at 2.995, 1 Rh at 3.028", "bader_charge_e": -2.16}, "neighbours_ang": "2 Al at 2.505, 1 Al at 2.560, 2 Al at 2.569, 2 Al at 2.577, 1 Rh at 2.896, 2 Rh at 2.947, 2 Rh at 2.954, 1 Rh at 2.981", "move_off_the_site_ang": 0.02, "bader_charge_e": -1.21, "segregation_on_the_coarser_mesh_eV": -0.443}}, {"height_ang": 3.26, "segregation_energy_eV": {"r2SCAN": -0.177, "PBEsol": -0.159, "RPBE": -0.155}, "r2SCAN": {"without_the_guest": {"neighbours_ang": "2 Al at 2.539, 4 Al at 2.580, 2 Al at 2.648, 1 Rh at 2.924, 1 Rh at 2.955, 1 Rh at 2.972, 2 Rh at 2.979, 1 Rh at 3.028", "bader_charge_e": -2.08}, "neighbours_ang": "2 Al at 2.526, 2 Al at 2.564, 2 Al at 2.575, 2 Al at 2.635, 1 Rh at 2.880, 1 Rh at 2.930, 1 Rh at 2.944, 2 Rh at 2.959, 1 Rh at 3.014", "move_off_the_site_ang": 0.01, "bader_charge_e": -1.11, "segregation_on_the_coarser_mesh_eV": -0.175}}, {"height_ang": 5.34, "segregation_energy_eV": {"r2SCAN": -0.019}, "r2SCAN": {"without_the_guest": {"neighbours_ang": "2 Al at 2.559, 4 Al at 2.580, 2 Al at 2.621, 1 Rh at 2.955, 2 Rh at 2.971, 3 Rh at 2.978", "bader_charge_e": -2.09}, "neighbours_ang": "2 Al at 2.545, 2 Al at 2.558, 2 Al at 2.569, 2 Al at 2.598, 1 Rh at 2.923, 1 Rh at 2.951, 3 Rh at 2.958, 1 Rh at 2.961", "move_off_the_site_ang": 0.01, "bader_charge_e": -1.14, "segregation_on_the_coarser_mesh_eV": -0.012}}, {"height_ang": 9.54, "segregation_energy_eV": {"r2SCAN": 0.006}, "r2SCAN": {"without_the_guest": {"neighbours_ang": "6 Al at 2.579, 2 Al at 2.587, 3 Rh at 2.974, 3 Rh at 2.979", "bader_charge_e": -2.13}, "neighbours_ang": "8 Al at 2.551, 2 Rh at 2.961, 2 Rh at 2.966, 2 Rh at 2.973", "move_off_the_site_ang": 0.01, "bader_charge_e": -1.23, "segregation_on_the_coarser_mesh_eV": 0.011}}, {"height_ang": 11.64, "role": "the reference", "stands_at_eV": 0.0, "r2SCAN": {"without_the_guest": {"neighbours_ang": "8 Al at 2.580, 6 Rh at 2.978", "bader_charge_e": -2.14}, "neighbours_ang": "8 Al at 2.550, 6 Rh at 2.969", "move_off_the_site_ang": 0.0, "bader_charge_e": -1.24}}], "relaxation_volume_at_the_reference_from_the_cell's_pressure_r2SCAN_ang3": -2.2, "clean_fault_r2SCAN": {"energy_mJ_per_m2": 744, "expansion_along_the_normal_ang": 0.2, "volume_for_each_site_ang3": 13.33}, "perfect_crystal_r2SCAN": {"space_group": "Pm-3m (221)", "unstrained_cell_to_which_the_indices_refer": {"a_ang": 2.979, "b_ang": 2.979, "c_ang": 2.979, "alpha": 90.0, "beta": 90.0, "gamma": 90.0}, "bulk_modulus_at_fixed_shape_and_sites_GPa": 213}, "structures_r2SCAN": {"about": "The atoms are those nearest the guest, in Å from it, with z along the fault's normal.", "cell_ang": [[0.0, 8.425, 0.0], [-8.936, 0.0, 0.0], [-1.489, 0.828, 23.366]], "at_a_height_of_1.15_ang": ["Ni 0.000 0.000 0.000", "Al -1.478 -0.057 2.020", "Al 1.482 -0.057 2.020", "Al 0.000 1.120 -2.302", "Al -1.483 2.094 -0.076", "Al 1.489 2.094 -0.076", "Al -1.484 -2.104 -0.078", "Al 1.489 -2.104 -0.078", "Rh 0.003 2.024 2.072", "Rh -1.480 -0.973 -2.354", "Rh 1.484 -0.973 -2.354", "Rh 2.954 0.017 0.007", "Rh -2.954 0.017 0.008", "Rh 0.003 -2.139 2.076", "Al 0.000 -3.077 -2.296", "Al 2.984 1.132 -2.297", "Al -2.984 1.132 -2.297", "Rh -2.972 2.045 2.103", "Rh 2.978 2.045 2.103", "Rh 0.003 -0.070 4.180", "Rh 0.001 -4.197 0.003", "Rh -2.973 -2.162 2.102", "Rh 2.980 -2.162 2.102", "Rh -1.479 3.211 -2.374", "Rh 1.483 3.212 -2.374", "Al 0.001 -0.918 -4.404"], "at_the_reference": ["Ni 0.000 0.000 0.000", "Al -1.472 0.000 2.080", "Al -1.471 0.000 -2.080", "Al 1.471 0.000 2.080", "Al 1.472 0.000 -2.080", "Al -1.472 2.084 0.000", "Al -1.472 -2.084 0.000", "Al 1.472 2.084 0.000", "Al 1.472 -2.084 0.000", "Rh 2.966 0.000 0.000", "Rh -2.966 0.000 0.000", "Rh 0.000 2.104 -2.097", "Rh 0.000 -2.104 -2.096", "Rh 0.000 2.104 2.096", "Rh 0.000 -2.104 2.097", "Rh 0.001 0.000 -4.191", "Rh -0.001 0.000 4.191", "Rh -2.975 2.104 2.098", "Rh -2.975 -2.103 2.098", "Rh 2.975 2.103 -2.098", "Rh 2.975 -2.104 -2.098", "Rh 2.975 2.104 2.098", "Rh -2.975 2.103 -2.098", "Rh 2.975 -2.103 2.098", "Rh -2.975 -2.104 -2.098", "Rh 0.000 4.213 0.000"]}, "run_times": ["r²SCAN relaxation of the perfect crystal, in the DFT code (2 atoms): 13 s on 8 vCPUs (AMD EPYC).", "a search of a boundary's structures on the learned potential PET-MAD (22 atoms): 45 s on 16 vCPUs (AMD EPYC).", "r²SCAN relaxation of a fault, with single points of it and of the perfect crystal, in the DFT code (22 atoms): 514 s on 16 vCPUs (AMD EPYC).", "a search of a guest's sites and forms on the learned potential PET-MAD (132 atoms): 47 s on 16 vCPUs (AMD EPYC).", "r²SCAN runs of the wide cell without a guest, in the DFT code, 2 runs (132 atoms): 310 to 329 s each on 16 vCPUs (AMD EPYC).", "r²SCAN relaxation and single point of a guest at one site, in the DFT code, 4 runs (132 atoms): 795 to 1,324 s each on 32 vCPUs (AMD EPYC 9755, Intel Xeon).", "r²SCAN relaxation and single point of a guest at one site, in the DFT code (132 atoms): 1,072 s on 16 vCPUs (AMD EPYC).", "PBEsol search for the perfect crystal's volume, in the DFT code (2 atoms): 5 s on 8 vCPUs (AMD EPYC).", "PBEsol single points on r²SCAN's structures, in the DFT code, 3 runs (132 atoms): 477 to 1,283 s each on 16 vCPUs (AMD EPYC, Intel Xeon, Intel Xeon Platinum 8488C).", "RPBE search for the perfect crystal's volume, in the DFT code (2 atoms): 7 s on 8 vCPUs (AMD EPYC).", "RPBE single points on r²SCAN's structures, in the DFT code, 3 runs (132 atoms): 592 to 1,021 s each on 16 vCPUs (AMD EPYC 9755, Intel Xeon 6975P-C, Intel Xeon Platinum 8488C)."]}